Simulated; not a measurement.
{"material": "Pnma Cd₂GeAs₄(001) on P4₁2₁2 TeO₂(100)", "family": "junctions of semiconductors and insulators", "design": {"substrate": "TeO2", "film": "Cd2GeAs4", "fit": 1}, "method": "One abrupt interface between two stoichiometric slabs in vacuum, at 0 K, with the film strained to the substrate. Indices are on the axes of each space group's standard setting. Each crystal was relaxed beforehand in r²SCAN+rVV10 in VASP. The learned potential PET-MAD ranked its faces and endings, and with D3 chose the arrangement, and but for magnetic metals and some other magnets set the film's thinning and inner displacements and each slab's far face, which DFT holds as they are. r²SCAN+rVV10 in our DFT code (PAW, 480 eV, dipole correction) relaxed up to 6 Å on each side of the interface, and the same atoms of each slab alone, for up to three pairs of endings. The values are those of the pair with the highest work of separation less the cost of its two cuts, which is the potential's less what the bare slabs gain in DFT. Band edges are those of the unstrained bulk crystals in HSE06, plus any spin–orbit shift, lined up by the atoms' potentials in each slab's middle, and followed to the interface along any field there. The spin–orbit shifts of TeO₂ and Cd₂GeAs₄ are from r²SCAN in VASP.", "check_against_measurements": {"summary": "The valence offsets were compared with published measurements on 103 pairs, whatever face was measured, and the conduction offsets on 40, many of them derived from measured gaps. They were 0.91 and 0.93 eV off (root mean square). Half of the valence offsets were within 0.38 eV, but 19 missed by over 1 eV, and the worst by 3.9 eV. Sorted afterwards, those with a face that is said to be made neutral by a partly filled plane, or with a warning of a field, did no better than predicting no change, and those with a gap of over 6 eV were about 1.2 eV off. The work and the dipole are unchecked. About a fifth of the library was added after this comparison: most of its magnets, ordered alloys and semimetals, every crystal of over 24 atoms, and those with Pr, Nd or a noble gas.", "properties": {"valence offset": {"bar": "missed, with a mean error in a change of 0.92 eV, against a bar of 0.35 and 1.76 for predicting no change", "least_change_taken_as_resolved": "0.95 eV"}, "conduction offset": {"bar": "missed, with a mean error in a change of 0.70 eV, against a bar of 0.35 and 1.42 for predicting no change", "least_change_taken_as_resolved": "0.95 eV"}}}, "warnings": ["Only those faces of Cd₂GeAs₄ that have small cells were tried, so it may have one of lower energy.", "Nothing tests how far the two crystals would react in time, or whether this interface could be grown. Other faces, endings or oxygen contents can give very different values."], "caution": "Some of these results are doubtful; see the notes after them.", "substrate": {"formula": "TeO2", "space_group": "P4_12_12", "lattice_lengths_A": [4.776, 4.776, 7.6], "face": "(100)", "cells_in_the_ending": 1, "outer_planes_before_relaxing": "Te, O at 0.5 Å, O₂ at 1.1 Å, O at 1.6 Å (the cut goes through a plane of Te₂, and leaves it partly filled, with Te)", "on_the_relaxed_bare_face": "each element's outermost atom lies at a depth of 0.0 Å for Te and 0.2 Å for O", "hse06_gap_eV": 4.12, "r2scan_rvv10_gap_without_spin_orbit_coupling_eV": 3.46, "spin_orbit_coupling_included": true, "bare_ionisation_energy_eV": 6.53, "bare_electron_affinity_eV": 2.41}, "film": {"formula": "Cd2GeAs4", "space_group": "Pnma", "lattice_lengths_A": [7.23, 7.416, 12.73], "face": "(001)", "cells_in_the_ending": 1, "outer_planes_before_relaxing": "As₂, Cd₂ at 0.6 Å, GeAs at 1.2 Å, As at 1.7 Å", "on_the_relaxed_bare_face": "each element's outermost atom lies at a depth of 0.0 Å for As, 1.2 Å for Cd and 1.3 Å for Ge", "note": "The lattice lengths are the unstrained crystal's, and the bare levels the strained film's.", "hse06_gap_eV": 0.73, "r2scan_rvv10_gap_without_spin_orbit_coupling_eV": 0.57, "spin_orbit_coupling_included": true, "bare_ionisation_energy_eV": 4.81, "bare_electron_affinity_eV": 4.08}, "fit": "2 cells of Cd₂GeAs₄(001) on 3 of TeO₂(100), with [010] along [001], in 108.9 Å² and 256 atoms; the film is strained by +2.5% and −0.9% in the plane and −0.7% along its normal", "values": {"valence_offset_eV": 2.23, "conduction_offset_eV": -1.16, "work_of_separation_J_per_m2": 0.2, "shortest_distance_across_A": 2.28, "interface_dipole_eV": 0.51, "alignment": "straddling (type I), with the lower conduction edge in Cd₂GeAs₄ and the higher valence edge in Cd₂GeAs₄"}, "standard_errors": {}, "definitions": {"valence_offset_eV": "The film's valence edge less the substrate's.", "conduction_offset_eV": "The film's conduction edge less the substrate's.", "work_of_separation_J_per_m2": "The energy to part the interface into two relaxed slabs, with the film still strained.", "shortest_distance_across_A": "The shortest distance between an atom of the substrate and one of the film.", "interface_dipole_eV": "How far joining raises the film's levels against the substrate's, from where a common vacuum level puts them."}, "search": ["the learned potential PET-MAD, with D3's dispersion, relaxed 32 placings, and has a work of separation of 0.23 J/m² for this one", "TeO₂ ends, before relaxing and in one cell of its face, in Te, O at 0.5 Å, O₂ at 1.1 Å, O at 1.6 Å (the cut goes through a plane of Te₂, and leaves it partly filled, with Te)", "Cd₂GeAs₄ ends, before relaxing and in one cell of its face, in As₂, Cd₂ at 0.6 Å, GeAs at 1.2 Å, As at 1.7 Å"], "other_endings": [], "bonding": "shortest distance across 2.28 Å (Cd–O, the film's atom first); contacts within 1.17 times their covalent radii and 0.7 Å of both atoms' shortest: Cd–O 0.9 per nm² at 2.28 Å", "structure": {"cell_A": [[0.0, 7.6, 0.0], [-14.328, 0.0, 0.0], [0.0, 0.0, 60.48]], "symbols": "Te O O O O Te Te O O O O Te Te O O O O Te Te O O O O Te Te O O O O Te Te O O O O Te Te O O O O Te Te O O O O Te Te O O O O Te Te O O O O Te Te O O O O Te Te O O O O Te Te O O O O Te Te O O O O Te Te O O O O Te Te O O O O Te Te O O O O Te Te O O O O Te Te O O O O Te Te O O O O Te Te O O O O Te Te O O O O Te Te O O O O Te Te O O O O Te As As Cd Cd Ge As As As As Ge Cd Cd As As As As Cd Cd Ge As As As As Ge Cd Cd As As As As Cd Cd Ge As As As As Ge Cd Cd As As As As Cd Cd Ge As As As As Ge Cd Cd As As As As Cd Cd Ge As As As As Ge Cd Cd As As As As Cd Cd Ge As As As As Ge Cd Cd As As As As Cd Cd Ge As As As As Ge Cd Cd As As As As Cd Cd Ge As As As As Ge Cd Cd As As", "substrate_atoms": 144, "positions_from_the_learned_potential_A": [[-4.88, 7.51, 7.92], [-6.37, 6.4, 8.09], [-7.9, 4.14, 8.89], [-5.49, 1.51, 8.65], [-8.67, 6.99, 9.48], [-7.31, 5.55, 9.87], [-7.08, 2.03, 10.13], [-5.93, 3.41, 10.71], [-8.83, 5.25, 11.31], [-6.43, 0.58, 11.22], [-8.31, 2.41, 11.77], [-9.44, 3.82, 12.38], [-4.91, 0.01, 12.54], [-6.03, 6.19, 13.09], [-7.82, 4.29, 13.64], [-5.43, 1.41, 13.71], [-8.4, 7.11, 14.21], [-7.27, 5.7, 14.76], [-7.05, 1.9, 14.98], [-5.93, 3.31, 15.53], [-8.9, 5.21, 16.02], [-6.51, 0.49, 16.1], [-8.32, 2.39, 16.6], [-9.44, 3.8, 17.15], [-4.88, 0.0, 17.37], [-6.01, 6.19, 17.91], [-7.82, 4.29, 18.41], [-5.43, 1.41, 18.49], [-8.4, 7.11, 18.99], [-7.27, 5.7, 19.54], [-7.05, 1.9, 19.75], [-5.93, 3.31, 20.3], [-8.9, 5.21, 20.8], [-6.51, 0.49, 20.88], [-8.3, 2.38, 21.45], [-9.41, 3.82, 21.98], [-4.87, 0.04, 22.11], [-5.89, 6.2, 22.79], [-7.82, 4.42, 23.2], [-5.52, 1.44, 23.19], [-8.27, 7.33, 23.66], [-7.31, 5.86, 24.36], [-6.9, 1.86, 24.66], [-5.36, 3.13, 24.96], [-9.06, 5.5, 25.45], [-6.45, 0.49, 25.77], [-7.66, 3.22, 26.3], [-9.38, 3.94, 26.5], [-0.1, 7.51, 7.92], [-1.59, 6.4, 8.09], [-3.12, 4.14, 8.89], [-0.72, 1.51, 8.65], [-3.89, 6.99, 9.48], [-2.53, 5.55, 9.87], [-2.3, 2.03, 10.13], [-1.15, 3.41, 10.71], [-4.05, 5.25, 11.31], [-1.66, 0.58, 11.22], [-3.53, 2.41, 11.77], [-4.66, 3.82, 12.38], [-0.13, 0.01, 12.54], [-1.26, 6.19, 13.09], [-3.04, 4.29, 13.64], [-0.66, 1.41, 13.71], [-3.62, 7.11, 14.21], [-2.5, 5.7, 14.76], [-2.28, 1.9, 14.98], [-1.16, 3.31, 15.53], [-4.12, 5.21, 16.02], [-1.73, 0.49, 16.1], [-3.54, 2.39, 16.6], [-4.67, 3.8, 17.15], [-0.11, 0.0, 17.37], [-1.23, 6.19, 17.91], [-3.04, 4.29, 18.41], [-0.66, 1.41, 18.49], [-3.62, 7.11, 18.99], [-2.5, 5.7, 19.54], [-2.28, 1.9, 19.75], [-1.16, 3.31, 20.3], [-4.12, 5.21, 20.8], [-1.73, 0.49, 20.88], [-3.48, 2.42, 21.45], [-4.63, 3.83, 21.99], [-0.09, 0.03, 22.11], [-1.09, 6.21, 22.83], [-3.09, 4.48, 23.26], [-0.67, 1.43, 23.24], [-3.46, 7.38, 23.67], [-2.53, 5.92, 24.4], [-2.06, 1.86, 24.69], [-0.42, 2.86, 25.28], [-4.3, 5.65, 25.58], [-1.79, 0.39, 25.75], [-2.87, 3.33, 26.22], [-4.59, 4.01, 26.46], [-9.65, 7.51, 7.92], [-11.15, 6.4, 8.09], [-12.68, 4.14, 8.89], [-10.27, 1.51, 8.65], [-13.44, 6.99, 9.48], [-12.09, 5.55, 9.87], [-11.85, 2.03, 10.13], [-10.7, 3.41, 10.71], [-13.6, 5.25, 11.31], [-11.21, 0.58, 11.22], [-13.09, 2.41, 11.77], [-14.21, 3.82, 12.38], [-9.68, 0.01, 12.54], [-10.81, 6.19, 13.09], [-12.6, 4.29, 13.64], [-10.21, 1.41, 13.71], [-13.17, 7.11, 14.21], [-12.05, 5.7, 14.76], [-11.83, 1.9, 14.98], [-10.71, 3.31, 15.53], [-13.67, 5.21, 16.02], [-11.28, 0.49, 16.1], [-13.1, 2.39, 16.6], [-14.22, 3.8, 17.15], [-9.66, 0.0, 17.37], [-10.78, 6.19, 17.91], [-12.6, 4.29, 18.41], [-10.21, 1.41, 18.49], [-13.17, 7.11, 18.99], [-12.05, 5.7, 19.54], [-11.83, 1.9, 19.75], [-10.71, 3.31, 20.3], [-13.67, 5.21, 20.8], [-11.28, 0.49, 20.88], [-13.07, 2.39, 21.44], [-14.2, 3.82, 21.97], [-9.65, 7.58, 22.1], [-10.68, 6.14, 22.75], [-12.66, 4.38, 23.27], [-10.37, 1.36, 23.23], [-12.97, 7.29, 23.77], [-12.02, 5.77, 24.41], [-11.69, 1.62, 24.67], [-10.34, 3.07, 25.07], [-13.61, 5.39, 25.78], [-11.17, 0.31, 25.81], [-12.86, 3.11, 27.39], [-0.06, 4.0, 26.79], [-13.3, 2.12, 52.56], [-13.3, 5.78, 52.56], [-1.32, 5.85, 51.43], [-1.33, 2.05, 51.42], [-5.42, 0.15, 51.27], [-5.14, 3.95, 51.22], [-3.04, 0.15, 50.71], [-1.66, 3.95, 49.56], [-13.87, 0.14, 49.16], [-13.6, 3.95, 49.12], [-2.99, 6.07, 48.54], [-2.99, 1.84, 48.55], [-5.57, 1.96, 47.96], [-5.57, 5.93, 47.96], [-1.99, 1.94, 46.09], [-1.98, 5.95, 46.09], [-13.71, 6.04, 45.49], [-13.71, 1.84, 45.49], [-2.85, 3.95, 44.93], [-3.12, 0.15, 44.86], [-5.23, 3.94, 44.39], [-13.7, 0.14, 43.35], [-1.48, 3.94, 42.88], [-1.75, 0.15, 42.82], [-5.22, 5.64, 42.26], [-5.23, 2.24, 42.25], [-2.62, 2.15, 41.66], [-2.62, 5.74, 41.66], [-13.37, 2.15, 39.76], [-13.36, 5.74, 39.76], [-1.64, 5.65, 39.17], [-1.64, 2.25, 39.17], [-5.34, 0.15, 38.6], [-5.07, 3.94, 38.54], [-2.96, 0.15, 38.08], [-1.65, 3.95, 37.04], [-13.88, 0.14, 36.56], [-13.6, 3.94, 36.5], [-2.96, 6.05, 35.93], [-2.96, 1.85, 35.93], [-5.57, 1.94, 35.34], [-5.56, 5.95, 35.34], [-1.96, 1.94, 33.48], [-1.93, 5.91, 33.49], [-13.67, 6.03, 32.82], [-13.7, 1.85, 32.85], [-2.85, 3.93, 32.33], [-3.09, 0.11, 32.3], [-5.22, 3.94, 31.84], [-13.74, 0.25, 30.65], [-1.56, 3.94, 30.23], [-1.79, 0.13, 30.2], [-4.92, 5.91, 30.04], [-4.89, 2.01, 29.99], [-2.51, 2.06, 28.9], [-2.57, 5.78, 28.91], [-6.14, 2.12, 52.56], [-6.13, 5.78, 52.56], [-8.49, 5.85, 51.43], [-8.49, 2.05, 51.42], [-12.58, 0.15, 51.27], [-12.3, 3.95, 51.22], [-10.21, 0.15, 50.71], [-8.82, 3.95, 49.56], [-6.7, 0.14, 49.16], [-6.44, 3.95, 49.12], [-10.15, 6.07, 48.54], [-10.16, 1.84, 48.55], [-12.74, 1.96, 47.96], [-12.74, 5.93, 47.96], [-9.15, 1.94, 46.09], [-9.15, 5.95, 46.09], [-6.54, 6.04, 45.49], [-6.55, 1.84, 45.49], [-10.01, 3.95, 44.93], [-10.29, 0.15, 44.86], [-12.39, 3.94, 44.39], [-6.54, 0.14, 43.35], [-8.64, 3.94, 42.88], [-8.92, 0.15, 42.82], [-12.38, 5.64, 42.26], [-12.39, 2.24, 42.25], [-9.79, 2.15, 41.66], [-9.78, 5.74, 41.66], [-6.21, 2.15, 39.76], [-6.2, 5.74, 39.76], [-8.8, 5.65, 39.17], [-8.81, 2.25, 39.17], [-12.51, 0.15, 38.6], [-12.23, 3.94, 38.54], [-10.12, 0.15, 38.08], [-8.82, 3.95, 37.04], [-6.71, 0.14, 36.56], [-6.44, 3.94, 36.5], [-10.12, 6.05, 35.93], [-10.13, 1.85, 35.93], [-12.73, 1.94, 35.34], [-12.73, 5.95, 35.34], [-9.19, 1.99, 33.47], [-9.18, 5.89, 33.47], [-6.59, 6.03, 32.9], [-6.6, 1.88, 32.9], [-10.1, 3.94, 32.27], [-10.32, 0.14, 32.33], [-12.46, 3.92, 31.7], [-6.63, 0.17, 30.79], [-8.72, 3.93, 30.25], [-9.01, 0.18, 30.27], [-12.09, 5.93, 29.94], [-12.36, 2.29, 29.43], [-9.76, 2.09, 28.98], [-9.67, 5.84, 28.98]], "relaxed_positions_A": [[-4.88, 7.51, 7.92], [-6.37, 6.4, 8.09], [-7.9, 4.14, 8.89], [-5.49, 1.51, 8.65], [-8.67, 6.99, 9.48], [-7.31, 5.55, 9.87], [-7.08, 2.03, 10.13], [-5.93, 3.41, 10.71], [-8.83, 5.25, 11.31], [-6.43, 0.58, 11.22], [-8.31, 2.41, 11.77], [-9.44, 3.82, 12.38], [-4.91, 0.01, 12.54], [-6.03, 6.19, 13.09], [-7.82, 4.29, 13.64], [-5.43, 1.41, 13.71], [-8.4, 7.11, 14.21], [-7.27, 5.7, 14.76], [-7.05, 1.9, 14.98], [-5.93, 3.31, 15.53], [-8.9, 5.21, 16.02], [-6.51, 0.49, 16.1], [-8.32, 2.39, 16.6], [-9.44, 3.8, 17.15], [-4.88, 0.0, 17.37], [-6.01, 6.19, 17.91], [-7.82, 4.29, 18.41], [-5.43, 1.41, 18.49], [-8.4, 7.11, 18.99], [-7.27, 5.7, 19.54], [-7.05, 1.9, 19.75], [-5.93, 3.31, 20.3], [-8.9, 5.21, 20.8], [-6.51, 0.49, 20.88], [-8.32, 2.38, 21.43], [-9.41, 3.82, 21.97], [-4.87, 0.03, 22.1], [-5.89, 6.2, 22.78], [-7.81, 4.41, 23.19], [-5.5, 1.43, 23.19], [-8.27, 7.32, 23.63], [-7.32, 5.84, 24.34], [-6.91, 1.87, 24.63], [-5.44, 3.21, 24.92], [-9.06, 5.47, 25.41], [-6.44, 0.55, 25.76], [-7.73, 3.18, 26.28], [-9.41, 3.94, 26.48], [-0.1, 7.51, 7.92], [-1.59, 6.4, 8.09], [-3.12, 4.14, 8.89], [-0.72, 1.51, 8.65], [-3.89, 6.99, 9.48], [-2.53, 5.55, 9.87], [-2.3, 2.03, 10.13], [-1.15, 3.41, 10.71], [-4.05, 5.25, 11.31], [-1.66, 0.58, 11.22], [-3.53, 2.41, 11.77], [-4.66, 3.82, 12.38], [-0.13, 0.01, 12.54], [-1.26, 6.19, 13.09], [-3.04, 4.29, 13.64], [-0.66, 1.41, 13.71], [-3.62, 7.11, 14.21], [-2.5, 5.7, 14.76], [-2.28, 1.9, 14.98], [-1.16, 3.31, 15.53], [-4.12, 5.21, 16.02], [-1.73, 0.49, 16.1], [-3.54, 2.39, 16.6], [-4.67, 3.8, 17.15], [-0.11, 0.0, 17.37], [-1.23, 6.19, 17.91], [-3.04, 4.29, 18.41], [-0.66, 1.41, 18.49], [-3.62, 7.11, 18.99], [-2.5, 5.7, 19.54], [-2.28, 1.9, 19.75], [-1.16, 3.31, 20.3], [-4.12, 5.21, 20.8], [-1.73, 0.49, 20.88], [-3.49, 2.42, 21.43], [-4.63, 3.83, 21.99], [-0.09, 0.01, 22.09], [-1.11, 6.2, 22.79], [-3.09, 4.46, 23.26], [-0.66, 1.41, 23.22], [-3.46, 7.35, 23.64], [-2.52, 5.91, 24.38], [-2.05, 1.82, 24.66], [-0.46, 2.85, 25.27], [-4.26, 5.64, 25.57], [-1.79, 0.36, 25.7], [-2.95, 3.24, 26.22], [-4.62, 4.02, 26.44], [-9.65, 7.51, 7.92], [-11.15, 6.4, 8.09], [-12.68, 4.14, 8.89], [-10.27, 1.51, 8.65], [-13.44, 6.99, 9.48], [-12.09, 5.55, 9.87], [-11.85, 2.03, 10.13], [-10.7, 3.41, 10.71], [-13.6, 5.25, 11.31], [-11.21, 0.58, 11.22], [-13.09, 2.41, 11.77], [-14.21, 3.82, 12.38], [-9.68, 0.01, 12.54], [-10.81, 6.19, 13.09], [-12.6, 4.29, 13.64], [-10.21, 1.41, 13.71], [-13.17, 7.11, 14.21], [-12.05, 5.7, 14.76], [-11.83, 1.9, 14.98], [-10.71, 3.31, 15.53], [-13.67, 5.21, 16.02], [-11.28, 0.49, 16.1], [-13.1, 2.39, 16.6], [-14.22, 3.8, 17.15], [-9.66, 0.0, 17.37], [-10.78, 6.19, 17.91], [-12.6, 4.29, 18.41], [-10.21, 1.41, 18.49], [-13.17, 7.11, 18.99], [-12.05, 5.7, 19.54], [-11.83, 1.9, 19.75], [-10.71, 3.31, 20.3], [-13.67, 5.21, 20.8], [-11.28, 0.49, 20.88], [-13.08, 2.39, 21.42], [-14.2, 3.82, 21.96], [-9.65, 7.57, 22.09], [-10.68, 6.14, 22.74], [-12.64, 4.37, 23.24], [-10.35, 1.36, 23.22], [-12.99, 7.26, 23.73], [-12.03, 5.75, 24.38], [-11.69, 1.63, 24.63], [-10.43, 3.1, 25.07], [-13.62, 5.36, 25.71], [-11.18, 0.35, 25.79], [-12.9, 3.14, 27.38], [-0.08, 4.01, 26.76], [-13.32, 2.13, 52.6], [-13.31, 5.78, 52.61], [-1.34, 5.85, 51.48], [-1.34, 2.05, 51.47], [-5.43, 0.15, 51.32], [-5.15, 3.95, 51.27], [-3.06, 0.15, 50.76], [-1.67, 3.95, 49.61], [-13.88, 0.15, 49.21], [-13.62, 3.95, 49.17], [-3.01, 6.07, 48.59], [-3.01, 1.84, 48.6], [-5.59, 1.96, 48.01], [-5.59, 5.93, 48.01], [-2.0, 1.95, 46.13], [-2.0, 5.95, 46.13], [-13.72, 6.05, 45.54], [-13.72, 1.85, 45.54], [-2.86, 3.95, 44.97], [-3.14, 0.15, 44.91], [-5.24, 3.95, 44.44], [-13.71, 0.15, 43.4], [-1.49, 3.95, 42.93], [-1.77, 0.15, 42.87], [-5.24, 5.65, 42.3], [-5.24, 2.25, 42.3], [-2.64, 2.15, 41.71], [-2.63, 5.75, 41.71], [-13.38, 2.15, 39.81], [-13.38, 5.74, 39.81], [-1.65, 5.66, 39.22], [-1.66, 2.25, 39.22], [-5.36, 0.15, 38.65], [-5.08, 3.94, 38.59], [-2.97, 0.15, 38.13], [-1.67, 3.95, 37.08], [-13.89, 0.15, 36.61], [-13.61, 3.95, 36.54], [-2.97, 6.05, 35.98], [-2.98, 1.85, 35.98], [-5.58, 1.94, 35.39], [-5.58, 5.95, 35.39], [-1.96, 1.92, 33.51], [-1.94, 5.95, 33.52], [-13.67, 6.05, 32.85], [-13.69, 1.81, 32.88], [-2.86, 3.94, 32.39], [-3.07, 0.12, 32.26], [-5.24, 3.93, 31.92], [-13.7, 0.25, 30.64], [-1.56, 3.94, 30.28], [-1.76, 0.12, 30.18], [-4.89, 5.85, 30.09], [-4.86, 2.07, 30.01], [-2.48, 2.09, 28.9], [-2.56, 5.75, 28.9], [-6.15, 2.13, 52.6], [-6.15, 5.78, 52.61], [-8.5, 5.85, 51.48], [-8.5, 2.05, 51.47], [-12.6, 0.15, 51.32], [-12.32, 3.95, 51.27], [-10.22, 0.15, 50.76], [-8.84, 3.95, 49.61], [-6.72, 0.15, 49.21], [-6.46, 3.95, 49.17], [-10.17, 6.07, 48.59], [-10.17, 1.84, 48.6], [-12.75, 1.96, 48.01], [-12.75, 5.93, 48.01], [-9.16, 1.95, 46.13], [-9.16, 5.95, 46.13], [-6.56, 6.05, 45.54], [-6.56, 1.85, 45.54], [-10.02, 3.95, 44.97], [-10.3, 0.15, 44.91], [-12.41, 3.95, 44.44], [-6.55, 0.15, 43.4], [-8.66, 3.95, 42.93], [-8.93, 0.15, 42.87], [-12.4, 5.65, 42.3], [-12.4, 2.25, 42.3], [-9.8, 2.15, 41.71], [-9.8, 5.75, 41.71], [-6.22, 2.15, 39.81], [-6.21, 5.74, 39.81], [-8.81, 5.66, 39.22], [-8.82, 2.25, 39.22], [-12.52, 0.15, 38.65], [-12.24, 3.94, 38.59], [-10.14, 0.15, 38.13], [-8.83, 3.95, 37.08], [-6.73, 0.15, 36.61], [-6.45, 3.95, 36.54], [-10.14, 6.05, 35.98], [-10.14, 1.85, 35.98], [-12.75, 1.94, 35.39], [-12.74, 5.95, 35.39], [-9.2, 1.96, 33.51], [-9.2, 5.92, 33.49], [-6.61, 6.07, 32.93], [-6.61, 1.83, 32.94], [-10.11, 3.93, 32.3], [-10.31, 0.15, 32.29], [-12.46, 3.92, 31.73], [-6.58, 0.18, 30.78], [-8.72, 3.93, 30.26], [-8.96, 0.18, 30.25], [-12.07, 5.89, 29.93], [-12.33, 2.31, 29.43], [-9.73, 2.08, 28.94], [-9.65, 5.83, 28.95]], "largest_force_eV_per_A": 0.023}, "notes_on_the_results": {"warnings": ["TeO₂'s bare levels, and so the dipole, are those of its partly filled plane, and may be far from a real surface's. So may the line-up, where the crystals hardly bond.", "The joined cell has rearranged, moving an atom of O in TeO₂ by 1.5 Å, and another search could end elsewhere.", "The crystals have begun to react or mix, and the values include that. These atoms have lost at least half of their shortest bonds to their own crystal, and are bonded to the other: 1 O of TeO₂ (from Te to Cd).", "The comparison with measurements had no search of the whole zone, and took every spin–orbit shift from r²SCAN, so it doesn't test how the edges of Cd₂GeAs₄ are found here."]}, "run_times": ["structure search with the learned potential PET-MAD and D3 (256 atoms): 1,297 s on 16 vCPUs (AMD EPYC).", "r²SCAN+rVV10 potentials and edges of a bulk crystal in our DFT code, 2 runs (12 to 28 atoms): 5 to 20 s each on 16 vCPUs (AMD EPYC).", "HSE06 band edges of a bulk crystal in our DFT code (12 atoms): 10 s on 16 vCPUs (AMD EPYC).", "HSE06 band edges of a bulk crystal in our DFT code (28 atoms): 53 s on 60 vCPUs (AMD EPYC).", "r²SCAN+rVV10 relaxation of a slab in our DFT code, 3 runs (112 to 256 atoms): 124 to 1,827 s each on 16 vCPUs (AMD EPYC, Intel Xeon).", "r²SCAN+rVV10 single point of a slab in our DFT code (256 atoms): 445 s on 60 vCPUs (AMD EPYC).", "r²SCAN+rVV10 single point of a slab in our DFT code, 2 runs (112 to 144 atoms): 143 to 156 s each on 16 vCPUs (AMD EPYC).", "HSE06 band edges of TeO₂, at listed points and over the zone, in our DFT code (12 atoms): 17 s on 16 vCPUs (AMD EPYC).", "HSE06 band edges of Cd₂GeAs₄, at listed points and over the zone, in our DFT code (28 atoms): 30 s on 16 vCPUs (AMD EPYC)."]}